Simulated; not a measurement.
{"formula": "Rh3Si7", "space_group": "Im-3m", "property": "plasma frequency and Fermi velocity", "method": {"name": "r²SCAN", "program": "The DFT code and BoltzTraP2 26.3.1", "known_error": "In our tests on 28 metals, its plasma frequencies missed the measured ones by 13% in the median and were mostly too high, most of all in the magnets Fe and FeSn, at 1.7 and 2.6 times the measured."}, "caution": "Some of these results are doubtful; see the notes after them.", "structure": {"cell": {"a": 8.341}, "sites": [["Rh", "12e", 0.3397, 0, 0], ["Si", "12d", 0.25, 0, 0.5], ["Si", "16f", 0.1683, 0.1683, 0.1683]], "relaxed_in": "r²SCAN", "starting_structure": "a guess, made by putting other elements into a known structure and scaling its cell"}, "values": {"plasma_frequency_eV": null, "rms_fermi_velocity_1e5_m_per_s": null, "resistivity_times_mean_free_path_1e-16_ohm_m2": null}, "ground_state": {"method": "r²SCAN", "program": "dft", "energy_above_hull_meV_per_atom": 110, "magnetic_order": "none"}, "notes_on_the_results": {"notes": ["BoltzTraP2 interpolated the bands from 195 irreducible k-points. The sums over the Fermi surface are at 300 K, without spin–orbit coupling. The plasma frequency is Drude's, unscreened. All electrons are taken to have one mean free path λ, which isn't calculated. Correlations that make electrons heavier are left out. The figures below failed a check, so they are only a guide, and aren't given as values.", "The plasma frequency is 0.36 eV in all directions. The root-mean-square velocity is 2.40 × 10⁵ m/s. On their own k-mesh, these sums have 0.013 states per eV and atom at the Fermi level.", "The resistivity times λ is 957 × 10⁻¹⁶ Ω m² in all directions.", "With under 0.02 states per eV and atom at the Fermi level the sums are unsure, since the k-meshes may miss or misjudge such small pockets of carriers. The valence and conduction bands overlap by next to nothing, if at all, so the number of carriers depends strongly on the temperature.", "The remaining notes are on the crystal's structure and ground state.", "The ground state's bands, in r²SCAN, touch or overlap only slightly, and that functional can close a real gap."]}, "run_times": {"this_property": ["r²SCAN single point with band energies (20 atoms, 5×5×5 k-mesh, bands at 20 k-points): 15 s on 4 vCPUs (Intel Xeon).", "r²SCAN single point with band energies, 6 runs (20 atoms, 5×5×5 k-mesh): from 6 s (bands at 35 k-points) to 30 s (bands at 320 k-points) on 16 vCPUs (AMD EPYC), summing to 1.7 min.", "BoltzTraP2, band interpolation and Boltzmann transport, 4 runs (20 atoms, 5 bands): from 2 s (84 irreducible k-points) to 3 s (195 irreducible k-points) on 4 vCPUs (AMD EPYC), summing to 11 s.", "Together these used 29 vCPU-minutes."]}}